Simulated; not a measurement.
{"subject": "Diffusion of Ag along the Σ5 (310)[001] symmetric tilt boundary of Rh (fcc)", "series": ["Solutes and the host's own atoms diffusing along the Σ5 (310)[001] symmetric tilt boundary of Rh (fcc), in which the moving element changes", "Diffusion of Ag along grain boundaries of Rh (fcc), in which the boundary changes", "Diffusion of Ag along the Σ5 (310)[001] symmetric tilt boundary of metals, in which the host changes"], "method": "Plane-wave PAW r²SCAN, at a cutoff of 450 eV, with no spin–orbit coupling, zero-point energy, tunnelling or entropy. The periodic cell has 152 sites and one defect, 9.7 Å from its images. Its size is fixed, as are the atoms at its second boundary, 11.8 Å away. The perfect crystal's cell has 108 sites, and meshes that are about as dense. A learned potential proposed the defect's forms and the hops between them, some of several atoms at once, within about 4.5 Å of the boundary. An optimiser of ours then relaxed on r²SCAN's forces the forms that might be lowest, and the forms and saddles of the lowest routes, aiming at 0.03 eV/Å, on 4 k-points and with a Gaussian smearing of 0.25 eV. Those runs had no spin. It passed by those of the host's hops that the potential, corrected by the case's DFT results, put about 0.3 eV or more under their route's top. Hops in which atoms pass from site to site in a ring round the cell were left out. Each relaxed hop was traced from end to end, in steps that move no atom by more than about 1 Å, so a short one may have no points but its ends and its top. No frequencies were calculated. Each energy is a single point on 28 k-points, with a search for lower electronic states, extrapolated from a smearing of 0.15 eV. There the program solves a few k-points and interpolates to the rest, and the search's trials take a coarser mesh. The other methods are such single points on r²SCAN's deciding structures, on 28 k-points, scaled to their own volume of Rh: PBEsol (360 eV, lengths × 0.9943) and RPBE (360 eV, lengths × 1.0142). Lengths, charges and moments are r²SCAN's. A route is a chain of hops that carries Ag on without end, at least partly along the named direction, and its migration barrier is its highest point over that defect's lowest form. A guest and its vacancy or extra atom travel together, within about half the cell's width, so routes on which they part are left out. Each activation energy counts from the lowest state in its own cell, so where the boundary binds the mover it can have a higher one than the crystal and still carry more. An activation energy adds the cost of forming that defect from the lowest state of Ag in the same cell, with the host's atoms taken from or given to the perfect crystal.", "known_errors": "In random cases without a gap, a second search, twice as hard and on another potential, changed the easiest direction's value by 0.03 eV on average (2% of the mean value), and by over 0.1 eV in 4 of 32, and the other direction's by 0.02 eV on average (1% of the mean value), and by over 0.1 eV in 3 of 32. In tests, mostly of metals' grain boundaries, a new search in a cell of about twice the area changed the easiest direction's value by 0.15 eV on average (8% of the mean value), and by over 0.1 eV in 7 of 12, and the other direction's by 0.13 eV on average (6% of the mean value), and by over 0.1 eV in 3 of 11. One ordered boundary or interface at 0 K isn't a real one, which is more disordered and has many routes.", "lab_check": "This sort missed its lab check, of activation energies in metals. Differences between guests in one metal were off by 0.41 eV, or 148% of their measured size. Differences between metals' self-diffusion were off by 0.50 eV, or 54% of their measured size. Most guests' measurements are of the triple product, which includes segregation, and were compared with the route's top over the guest in the perfect crystal. The median of three of our higher-energy boundaries stood for a polycrystal. Each was taken in its easiest direction, though a real polycrystal needs the harder ones too.", "clean_boundary": {"method": "r²SCAN", "crystal": "fcc", "sigma": 5, "disorientation_deg": 36.87, "energy_J_m2": 1.458, "excess_volume_A": 0.35, "work_of_separation_J_m2": 4.14, "roomiest_hole_radius_A": 2.08, "roomiest_hole_radius_in_the_bulk_A": 1.9, "repeat_in_coincidence_cells": 1, "found_by": "A search of 3,467 trials on interatomic potentials, ranked by the learned PET-MAD, varied the grains' slide, the boundary's number of atoms and its repeat, at the crystal's composition. r²SCAN relaxed the lowest candidates, and this is the lowest of those that ended soundly, or the simplest that ties with it."}, "doubts": ["Some of these results are doubtful; see the notes after them."], "in_the_perfect_crystal": [{"defect": "Ag on a site", "searched": {"PET-MAD": {"starts": 5, "forms": 1}, "r²SCAN": {"forms": 1}}, "forms": [{"form": "A", "Ag": {"neighbours_A": {"Rh": [2.73, 2.73, 2.73, 2.73, 2.73, 2.73, 2.73, 2.73, 2.73, 2.73, 2.73, 2.73]}, "next_atom_beyond_those_A": 3.79, "Voronoi_volume_A3": 14.4, "from_the_nearest_Rh_site_A": 0.0, "Bader_charge_e": 0.06}, "over_the_lowest_form_eV": {"r²SCAN": 0.0}}], "lowest_form_over_the_lowest_state_of_Ag_here_eV": {"r²SCAN": 0.0, "PBEsol": 0.0, "RPBE": 0.0}}, {"defect": "Ag in place of Rh, with one Rh vacancy", "searched": {"PET-MAD": {"starts": 20, "forms": 5, "paths": 14}, "r²SCAN": {"forms": 4, "paths": 2, "further_tops_looked_at": 2}}, "forms": [{"form": "A", "Ag": {"neighbours_A": {"Rh": [2.68, 2.68, 2.68, 2.68, 2.72, 2.72, 2.77, 2.77, 2.77, 2.77, 2.83]}, "next_atom_beyond_those_A": 3.67, "Voronoi_volume_A3": 15.7, "from_the_nearest_Rh_site_A": 0.12, "Bader_charge_e": 0.06}, "emptiest_Rh_site_before_it_was_emptied": {"neighbours_A": {"Rh": [2.69, 2.69, 2.69, 2.69, 2.69, 2.69, 2.69, 2.69, 2.69, 2.69, 2.69, 2.69]}, "next_atom_beyond_those_A": 3.8, "Voronoi_volume_A3": 13.7}, "nearest_atom_to_that_site_now_A": 2.57, "Ag_to_that_A": 2.57, "over_the_lowest_form_eV": {"r²SCAN": 0.0}}, {"form": "B", "Ag": {"neighbours_A": {"Rh": [2.72, 2.72, 2.72, 2.73, 2.73, 2.73, 2.73, 2.73, 2.74, 2.74, 2.74, 2.74]}, "next_atom_beyond_those_A": 3.78, "Voronoi_volume_A3": 14.4, "from_the_nearest_Rh_site_A": 0.01, "Bader_charge_e": 0.06}, "emptiest_Rh_site_before_it_was_emptied": {"neighbours_A": {"Rh": [2.69, 2.69, 2.69, 2.69, 2.69, 2.69, 2.69, 2.69, 2.69, 2.69, 2.69, 2.69]}, "next_atom_beyond_those_A": 3.8, "Voronoi_volume_A3": 13.7}, "nearest_atom_to_that_site_now_A": 2.61, "Ag_to_that_A": 4.64, "over_the_lowest_form_eV": {"r²SCAN": 0.13}}], "lowest_form_over_the_lowest_state_of_Ag_here_eV": {"r²SCAN": 1.62, "PBEsol": 1.84, "RPBE": 1.5}, "main_hops": [{"hop": 1, "between_forms": ["A", "A"], "atoms_that_move_A": [["Ag", 2.45]], "Ag_at_the_top": {"neighbours_A": {"Rh": [2.51, 2.51, 2.51, 2.51, 2.96, 2.96, 2.96, 2.96]}, "next_atom_beyond_those_A": 3.52, "Voronoi_volume_A3": 17.8, "Bader_charge_e": 0.12}, "top_over_its_two_ends_eV": {"r²SCAN": [1.04, 1.04]}, "top_over_the_lowest_form_eV": {"r²SCAN": 1.04}}, {"hop": 2, "between_forms": ["A", "B"], "atoms_that_move_A": [["Rh", 2.57]], "Rh_at_the_top": {"neighbours_A": {"Rh": [2.45, 2.46, 2.46, 2.47, 2.88, 2.92, 2.92, 2.92]}, "next_atom_beyond_those_A": 3.43, "Voronoi_volume_A3": 17.2, "Bader_charge_e": 0.07}, "top_over_its_two_ends_eV": {"r²SCAN": [1.83, 1.7]}, "top_over_the_lowest_form_eV": {"r²SCAN": 1.83}}], "lowest_route_in_any_direction": {"hops_in_a_repeat": 7, "repeat_A": 2.69, "highest_hop": 2, "migration_barrier_eV": {"r²SCAN": 1.83, "PBEsol": 1.98, "RPBE": 1.7}}}, {"defect": "Ag as an interstitial, or on a site beside an interstitial Rh atom", "not_calculated": "The learned potential put this defect's forms, and any routes that it found, over 1 eV above another's."}], "at_the_boundary": [{"defect": "Ag on a site", "searched": {"PET-MAD": {"starts": 23, "forms": 7}, "r²SCAN": {"forms": 1}}, "forms": [{"form": "A", "Ag": {"height_A": 0.78, "neighbours_A": {"Rh": [2.71, 2.71, 2.75, 2.75, 2.84, 2.84, 2.86, 2.88, 2.88, 2.96, 3.11, 3.35, 3.35]}, "next_atom_beyond_those_A": 3.4, "Voronoi_volume_A3": 17.0, "from_the_nearest_Rh_site_A": 0.22, "Bader_charge_e": 0.12}, "over_the_lowest_form_eV": {"r²SCAN": 0.0}}], "lowest_form_over_the_lowest_state_of_Ag_here_eV": {"r²SCAN": 0.0, "PBEsol": 0.0, "RPBE": 0.0}}, {"defect": "Ag in place of Rh, with one Rh vacancy", "searched": {"PET-MAD": {"starts": 167, "forms": 154, "paths": 452}, "r²SCAN": {"forms": 10, "paths": 6, "further_tops_looked_at": 12}}, "forms": [{"form": "A", "Ag": {"height_A": 0.09, "neighbours_A": {"Rh": [2.7, 2.7, 2.79, 2.79, 2.8, 2.91, 2.91, 2.92, 2.98]}, "next_atom_beyond_those_A": 3.3, "Voronoi_volume_A3": 18.8, "from_the_nearest_Rh_site_A": 0.53, "Bader_charge_e": 0.08}, "emptiest_Rh_site_before_it_was_emptied": {"height_A": 1.77, "neighbours_A": {"Rh": [2.45, 2.6, 2.63, 2.63, 2.64, 2.64, 2.67, 2.67, 2.72, 2.72]}, "next_atom_beyond_those_A": 3.56, "Voronoi_volume_A3": 14.3}, "nearest_atom_to_that_site_now_A": 1.92, "Ag_to_that_A": 1.92, "over_the_lowest_form_eV": {"r²SCAN": 0.0}}, {"form": "B", "Ag": {"height_A": 0.6, "neighbours_A": {"Rh": [2.7, 2.71, 2.74, 2.85, 2.9, 2.9, 2.93, 3.01, 3.05, 3.11, 3.12, 3.35, 3.37]}, "next_atom_beyond_those_A": 3.42, "Voronoi_volume_A3": 18.3, "from_the_nearest_Rh_site_A": 0.43, "Bader_charge_e": 0.12}, "emptiest_Rh_site_before_it_was_emptied": {"height_A": 0.58, "neighbours_A": {"Rh": [2.45, 2.59, 2.59, 2.6, 2.61, 2.7, 2.7, 2.72, 2.72]}, "next_atom_beyond_those_A": 3.22, "Voronoi_volume_A3": 14.4}, "nearest_atom_to_that_site_now_A": 2.32, "Ag_to_that_A": 2.35, "over_the_lowest_form_eV": {"r²SCAN": 0.08}}, {"form": "C", "Ag": {"height_A": 0.82, "neighbours_A": {"Rh": [2.67, 2.73, 2.74, 2.81, 2.81, 2.82, 2.88, 2.9, 2.9, 3.08, 3.33]}, "next_atom_beyond_those_A": 3.42, "Voronoi_volume_A3": 17.7, "from_the_nearest_Rh_site_A": 0.18, "Bader_charge_e": 0.11}, "emptiest_Rh_site_before_it_was_emptied": {"height_A": 1.77, "neighbours_A": {"Rh": [2.45, 2.6, 2.63, 2.63, 2.64, 2.64, 2.67, 2.67, 2.72, 2.72]}, "next_atom_beyond_those_A": 3.56, "Voronoi_volume_A3": 14.3}, "nearest_atom_to_that_site_now_A": 2.21, "Ag_to_that_A": 2.74, "over_the_lowest_form_eV": {"r²SCAN": 0.11}}, {"form": "D", "Ag": {"height_A": 0.64, "neighbours_A": {"Rh": [2.68, 2.72, 2.76, 2.81, 2.83, 2.91, 2.99, 3.02, 3.03, 3.11, 3.12, 3.15, 3.26]}, "next_atom_beyond_those_A": 3.6, "Voronoi_volume_A3": 18.1, "from_the_nearest_Rh_site_A": 0.48, "Bader_charge_e": 0.11}, "emptiest_Rh_site_before_it_was_emptied": {"height_A": 0.58, "neighbours_A": {"Rh": [2.45, 2.59, 2.59, 2.6, 2.61, 2.7, 2.7, 2.72, 2.72]}, "next_atom_beyond_those_A": 3.22, "Voronoi_volume_A3": 14.4}, "nearest_atom_to_that_site_now_A": 2.29, "Ag_to_that_A": 2.38, "over_the_lowest_form_eV": {"r²SCAN": 0.12}}, {"form": "E", "Ag": {"height_A": 0.47, "neighbours_A": {"Rh": [2.5, 2.64, 2.65, 2.76, 2.76, 2.78, 2.79, 2.92, 3.04]}, "next_atom_beyond_those_A": 3.31, "Voronoi_volume_A3": 18.1, "from_the_nearest_Rh_site_A": 0.22, "Bader_charge_e": 0.04}, "emptiest_Rh_site_before_it_was_emptied": {"height_A": 0.99, "neighbours_A": {"Rh": [2.7, 2.7, 2.72, 2.72, 2.72, 2.72, 2.73, 2.73, 2.73, 2.77]}, "next_atom_beyond_those_A": 3.31, "Voronoi_volume_A3": 16.0}, "nearest_atom_to_that_site_now_A": 2.48, "Ag_to_that_A": 2.48, "over_the_lowest_form_eV": {"r²SCAN": 0.72}}, {"form": "F", "Ag": {"height_A": 0.58, "neighbours_A": {"Rh": [2.51, 2.63, 2.65, 2.73, 2.74, 2.74, 2.79, 2.88, 3.1]}, "next_atom_beyond_those_A": 3.32, "Voronoi_volume_A3": 17.7, "from_the_nearest_Rh_site_A": 0.18, "Bader_charge_e": 0.02}, "emptiest_Rh_site_before_it_was_emptied": {"height_A": 0.99, "neighbours_A": {"Rh": [2.7, 2.7, 2.72, 2.72, 2.72, 2.72, 2.73, 2.73, 2.73, 2.77]}, "next_atom_beyond_those_A": 3.31, "Voronoi_volume_A3": 16.0}, "nearest_atom_to_that_site_now_A": 2.55, "Ag_to_that_A": 2.55, "over_the_lowest_form_eV": {"r²SCAN": 0.73}}, {"form": "G", "Ag": {"height_A": 0.54, "neighbours_A": {"Rh": [2.5, 2.65, 2.66, 2.66, 2.69, 2.74, 2.78, 2.81, 2.81, 3.2, 3.21]}, "next_atom_beyond_those_A": 3.71, "Voronoi_volume_A3": 15.4, "from_the_nearest_Rh_site_A": 0.04, "Bader_charge_e": 0.0}, "emptiest_Rh_site_before_it_was_emptied": {"height_A": 0.58, "neighbours_A": {"Rh": [2.45, 2.59, 2.59, 2.6, 2.61, 2.7, 2.7, 2.72, 2.72]}, "next_atom_beyond_those_A": 3.22, "Voronoi_volume_A3": 14.4}, "nearest_atom_to_that_site_now_A": 2.26, "Ag_to_that_A": 4.97, "over_the_lowest_form_eV": {"r²SCAN": 0.83}}, {"form": "H", "Ag": {"height_A": 0.55, "neighbours_A": {"Rh": [2.51, 2.66, 2.67, 2.67, 2.69, 2.75, 2.75, 2.79, 2.79, 3.19, 3.19]}, "next_atom_beyond_those_A": 3.69, "Voronoi_volume_A3": 15.4, "from_the_nearest_Rh_site_A": 0.03, "Bader_charge_e": -0.02}, "emptiest_Rh_site_before_it_was_emptied": {"height_A": 0.58, "neighbours_A": {"Rh": [2.45, 2.59, 2.59, 2.6, 2.61, 2.7, 2.7, 2.72, 2.72]}, "next_atom_beyond_those_A": 3.22, "Voronoi_volume_A3": 14.4}, "nearest_atom_to_that_site_now_A": 2.27, "Ag_to_that_A": 3.8, "over_the_lowest_form_eV": {"r²SCAN": 0.9}}], "lowest_form_over_the_lowest_state_of_Ag_here_eV": {"r²SCAN": 1.14, "PBEsol": 1.25, "RPBE": 1.01}, "main_hops": [{"hop": 1, "between_forms": ["D", "F"], "atoms_that_move_A": [["Ag", 2.2]], "Ag_at_the_top": {"height_A": 0.57, "neighbours_A": {"Rh": [2.52, 2.56, 2.59, 2.73, 2.78, 2.88, 3.14, 3.15, 3.16]}, "next_atom_beyond_those_A": 3.34, "Voronoi_volume_A3": 18.9, "Bader_charge_e": 0.07}, "top_over_its_two_ends_eV": {"r²SCAN": [0.72, 0.12]}, "top_over_the_lowest_form_eV": {"r²SCAN": 0.84}}, {"hop": 2, "between_forms": ["G", "A"], "atoms_that_move_A": [["Rh", 2.57], ["Rh", 2.44]], "Rh_at_the_top": {"height_A": 1.76, "neighbours_A": {"Rh": [2.46, 2.47, 2.53, 2.65, 2.72, 2.78, 3.01], "Ag": [2.56]}, "next_atom_beyond_those_A": 3.1, "Voronoi_volume_A3": 15.4, "Bader_charge_e": -0.01}, "top_over_its_two_ends_eV": {"r²SCAN": [0.45, 1.29]}, "top_over_the_lowest_form_eV": {"r²SCAN": 1.29}}, {"hop": 3, "between_forms": ["G", "F"], "atoms_that_move_A": [["Rh", 2.5]], "Rh_at_the_top": {"height_A": 0.18, "neighbours_A": {"Rh": [2.4, 2.5, 2.56, 2.69, 2.76, 2.83]}, "next_atom_beyond_those_A": 3.08, "Voronoi_volume_A3": 18.1, "Bader_charge_e": 0.03}, "top_over_its_two_ends_eV": {"r²SCAN": [0.57, 0.68]}, "top_over_the_lowest_form_eV": {"r²SCAN": 1.4}}, {"hop": 4, "between_forms": ["F", "H"], "atoms_that_move_A": [["Rh", 2.66]], "Rh_at_the_top": {"height_A": 0.56, "neighbours_A": {"Rh": [2.45, 2.52, 2.54, 2.64, 2.71, 2.82], "Ag": [2.95]}, "next_atom_beyond_those_A": 3.21, "Voronoi_volume_A3": 18.1, "Bader_charge_e": 0.01}, "top_over_its_two_ends_eV": {"r²SCAN": [0.7, 0.53]}, "top_over_the_lowest_form_eV": {"r²SCAN": 1.42}}, {"hop": 5, "between_forms": ["E", "H"], "atoms_that_move_A": [["Rh", 2.67]], "Rh_at_the_top": {"height_A": 0.09, "neighbours_A": {"Rh": [2.41, 2.53, 2.58, 2.63, 2.84, 2.85], "Ag": [2.91]}, "next_atom_beyond_those_A": 3.17, "Voronoi_volume_A3": 18.3, "Bader_charge_e": 0.03}, "top_over_its_two_ends_eV": {"r²SCAN": [0.73, 0.55]}, "top_over_the_lowest_form_eV": {"r²SCAN": 1.44}}], "lowest_route_along_[001]": {"hops_in_a_repeat": 8, "repeat_A": {"[001]": 3.8, "[1-30]": 0.0}, "highest_hop": 3, "migration_barrier_eV": {"r²SCAN": 1.4, "PBEsol": 1.46, "RPBE": 1.29}}, "lowest_route_along_[1-30]": {"hops_in_a_repeat": 12, "repeat_A": {"[001]": 0.0, "[1-30]": 6.01}, "highest_hop": 5, "migration_barrier_eV": {"r²SCAN": 1.44, "PBEsol": 1.51, "RPBE": 1.34}}}, {"defect": "Ag as an interstitial, or on a site beside an interstitial Rh atom", "searched": {"PET-MAD": {"starts": 139, "forms": 52, "paths": 600}, "r²SCAN": {"forms": 13, "paths": 9, "further_tops_looked_at": 12}}, "forms": [{"form": "A", "Ag": {"height_A": 0.71, "neighbours_A": {"Rh": [2.71, 2.74, 2.75, 2.82, 2.83, 2.86, 2.89, 2.92, 2.98, 3.08, 3.1, 3.19, 3.27, 3.33]}, "next_atom_beyond_those_A": 3.64, "Voronoi_volume_A3": 17.3, "from_the_nearest_Rh_site_A": 0.34, "Bader_charge_e": 0.13}, "Rh_atom_farthest_off_a_site": {"height_A": 1.23, "neighbours_A": {"Rh": [2.46, 2.48, 2.49, 2.52, 2.6, 2.66, 2.67, 2.82, 2.85, 3.05]}, "next_atom_beyond_those_A": 3.44, "Voronoi_volume_A3": 14.3, "from_the_nearest_Rh_site_A": 1.48}, "Ag_to_that_A": 4.74, "host_atoms_well_off_their_sites": 4, "over_the_lowest_form_eV": {"r²SCAN": 0.0}}, {"form": "B", "Ag": {"height_A": 0.77, "neighbours_A": {"Rh": [2.69, 2.7, 2.7, 2.76, 2.79, 2.79, 2.87, 2.87, 2.93, 2.93, 3.05, 3.14, 3.29, 3.34, 3.34]}, "next_atom_beyond_those_A": 3.81, "Voronoi_volume_A3": 16.3, "from_the_nearest_Rh_site_A": 0.31, "Bader_charge_e": 0.12}, "Rh_atom_farthest_off_a_site": {"height_A": 0.86, "neighbours_A": {"Rh": [2.4, 2.4, 2.45, 2.48, 2.55, 2.58, 2.58, 2.65]}, "next_atom_beyond_those_A": 3.12, "Voronoi_volume_A3": 13.4, "from_the_nearest_Rh_site_A": 1.65}, "Ag_to_that_A": 5.14, "host_atoms_well_off_their_sites": 2, "over_the_lowest_form_eV": {"r²SCAN": 0.3}}, {"form": "C", "Ag": {"height_A": 1.22, "neighbours_A": {"Rh": [2.51, 2.54, 2.58, 2.58, 2.67, 2.72, 2.83, 2.84, 2.89, 3.09]}, "next_atom_beyond_those_A": 3.41, "Voronoi_volume_A3": 15.4, "from_the_nearest_Rh_site_A": 1.47, "Bader_charge_e": 0.04}, "Rh_atom_farthest_off_a_site": {"height_A": 1.18, "neighbours_A": {"Rh": [2.45, 2.5, 2.51, 2.53, 2.58, 2.73, 2.79, 2.96, 3.05], "Ag": [2.72]}, "next_atom_beyond_those_A": 3.36, "Voronoi_volume_A3": 14.6, "from_the_nearest_Rh_site_A": 1.53}, "Ag_to_that_A": 2.72, "host_atoms_well_off_their_sites": 3, "over_the_lowest_form_eV": {"r²SCAN": 0.52}}, {"form": "D", "Ag": {"height_A": 1.8, "neighbours_A": {"Rh": [2.53, 2.61, 2.62, 2.63, 2.72, 2.72, 2.75, 2.76, 2.8, 2.86]}, "next_atom_beyond_those_A": 3.46, "Voronoi_volume_A3": 15.2, "from_the_nearest_Rh_site_A": 0.14, "Bader_charge_e": 0.03}, "Rh_atom_farthest_off_a_site": {"height_A": 1.19, "neighbours_A": {"Rh": [2.46, 2.49, 2.5, 2.52, 2.6, 2.6, 2.76, 2.77, 2.86, 3.04]}, "next_atom_beyond_those_A": 3.41, "Voronoi_volume_A3": 14.3, "from_the_nearest_Rh_site_A": 1.53}, "Ag_to_that_A": 5.3, "host_atoms_well_off_their_sites": 4, "over_the_lowest_form_eV": {"r²SCAN": 0.64}}, {"form": "E", "Ag": {"height_A": 1.76, "neighbours_A": {"Rh": [2.55, 2.67, 2.67, 2.69, 2.7, 2.71, 2.71, 2.74, 2.75, 2.76, 2.81]}, "next_atom_beyond_those_A": 3.5, "Voronoi_volume_A3": 14.7, "from_the_nearest_Rh_site_A": 0.08, "Bader_charge_e": 0.06}, "Rh_atom_farthest_off_a_site": {"height_A": 1.22, "neighbours_A": {"Rh": [2.45, 2.49, 2.49, 2.51, 2.62, 2.64, 2.73, 2.76, 2.88, 3.09]}, "next_atom_beyond_those_A": 3.37, "Voronoi_volume_A3": 14.3, "from_the_nearest_Rh_site_A": 1.47}, "Ag_to_that_A": 4.79, "host_atoms_well_off_their_sites": 4, "over_the_lowest_form_eV": {"r²SCAN": 0.85}}, {"form": "F", "Ag": {"height_A": 0.9, "neighbours_A": {"Rh": [2.46, 2.46, 2.51, 2.6, 2.6, 2.6, 2.61, 2.67]}, "next_atom_beyond_those_A": 3.18, "Voronoi_volume_A3": 14.3, "from_the_nearest_Rh_site_A": 1.54, "Bader_charge_e": 0.02}, "host_atoms_well_off_their_sites": 1, "over_the_lowest_form_eV": {"r²SCAN": 0.88}}], "lowest_form_over_the_lowest_state_of_Ag_here_eV": {"r²SCAN": 1.03, "PBEsol": 1.1, "RPBE": 0.92}, "main_hops": [{"hop": 1, "between_forms": ["D", "C"], "atoms_that_move_A": [["Rh", 1.47], ["Ag", 1.39], ["Rh", 1.21], ["Rh", 1.14], ["Rh", 1.1]], "Ag_at_the_top": {"height_A": 1.72, "neighbours_A": {"Rh": [2.51, 2.51, 2.61, 2.67, 2.68, 2.69, 2.86, 2.9, 3.01]}, "next_atom_beyond_those_A": 3.28, "Voronoi_volume_A3": 15.9, "Bader_charge_e": 0.04}, "top_over_its_two_ends_eV": {"r²SCAN": [0.18, 0.29]}, "top_over_the_lowest_form_eV": {"r²SCAN": 0.81}}, {"hop": 2, "between_forms": ["F", "C"], "atoms_that_move_A": [["Rh", 1.2], ["Rh", 1.14]], "Rh_at_the_top": {"height_A": 1.58, "neighbours_A": {"Rh": [2.44, 2.47, 2.48, 2.51, 2.59, 2.74, 2.84, 3.06], "Ag": [2.51]}, "next_atom_beyond_those_A": 3.13, "Voronoi_volume_A3": 14.1, "Bader_charge_e": -0.01}, "top_over_its_two_ends_eV": {"r²SCAN": [0.07, 0.44]}, "top_over_the_lowest_form_eV": {"r²SCAN": 0.96}}, {"hop": 3, "between_forms": ["E", "one that isn't listed"], "atoms_that_move_A": [["Rh", 1.44], ["Rh", 1.41], ["Rh", 1.17], ["Rh", 1.14], ["Rh", 1.01]], "Rh_at_the_top": {"height_A": 1.86, "neighbours_A": {"Rh": [2.48, 2.49, 2.5, 2.52, 2.56, 2.56, 2.6, 2.65, 2.74, 3.02]}, "next_atom_beyond_those_A": 3.58, "Voronoi_volume_A3": 13.6, "Bader_charge_e": 0.0}, "top_over_the_lowest_form_eV": {"r²SCAN": 1.0}}, {"hop": 4, "between_forms": ["E", "D"], "atoms_that_move_A": [["Rh", 1.58], ["Rh", 1.57], ["Rh", 1.43], ["Rh", 1.29], ["Rh", 1.18], ["Rh", 1.13], ["Rh", 1.1]], "Rh_at_the_top": {"height_A": 0.96, "neighbours_A": {"Rh": [2.47, 2.47, 2.48, 2.48, 2.52, 2.54, 2.61, 2.64, 2.86, 2.94]}, "next_atom_beyond_those_A": 3.45, "Voronoi_volume_A3": 13.2, "Bader_charge_e": -0.02}, "top_over_its_two_ends_eV": {"r²SCAN": [0.2, 0.41]}, "top_over_the_lowest_form_eV": {"r²SCAN": 1.05}}, {"hop": 5, "between_forms": ["F", "B"], "atoms_that_move_A": [["Rh", 2.53], ["Ag", 2.08], ["Rh", 1.67], ["Rh", 1.33]], "Ag_at_the_top": {"height_A": 0.34, "neighbours_A": {"Rh": [2.49, 2.54, 2.54, 2.57, 2.58, 2.62, 2.64, 2.88, 2.89, 2.9, 3.22]}, "next_atom_beyond_those_A": 3.69, "Voronoi_volume_A3": 14.3, "Bader_charge_e": 0.01}, "top_over_its_two_ends_eV": {"r²SCAN": [0.28, 0.87]}, "top_over_the_lowest_form_eV": {"r²SCAN": 1.17}}], "lowest_route_along_[001]": {"hops_in_a_repeat": 8, "repeat_A": {"[001]": 3.8, "[1-30]": 0.0}, "highest_hop": 4, "migration_barrier_eV": {"r²SCAN": 1.05, "PBEsol": 1.0, "RPBE": 0.98}}, "lowest_route_along_[1-30]": {"hops_in_a_repeat": 10, "repeat_A": {"[001]": 0.0, "[1-30]": 6.01}, "highest_hop": 5, "migration_barrier_eV": {"r²SCAN": 1.17, "PBEsol": 1.16, "RPBE": 1.13}}}], "result": {"in the perfect crystal": {"carried_in_r²SCAN_by": "Ag in place of Rh, with one Rh vacancy", "activation_energy_eV": {"r²SCAN": 3.45, "PBEsol": 3.82, "RPBE": 3.2}}, "along [001]": {"carried_in_r²SCAN_by": "Ag as an interstitial, or on a site beside an interstitial Rh atom", "activation_energy_eV": {"r²SCAN": 2.08, "PBEsol": 2.1, "RPBE": 1.9}}, "along [1-30]": {"carried_in_r²SCAN_by": "Ag as an interstitial, or on a site beside an interstitial Rh atom", "activation_energy_eV": {"r²SCAN": 2.2, "PBEsol": 2.26, "RPBE": 2.05}}, "segregation_energy_eV_negative_if_bound": {"r²SCAN": -0.75, "PBEsol": -0.72, "RPBE": -0.71}, "easiest_top_over_the_lowest_state_in_the_perfect_crystal_eV": {"r²SCAN": 1.33, "PBEsol": 1.38, "RPBE": 1.19}, "easiest_direction_less_the_perfect_crystal_eV": {"r²SCAN": -1.37, "PBEsol": -1.72, "RPBE": -1.3}, "agreement": "The methods agree on the sign. In r²SCAN, PBEsol and RPBE the activation energy is lower along the boundary. They span 0.42 eV, or 24% of the largest.", "with_the_segregation_energy_counted": {"about": "That difference plus the segregation energy is the change in the activation energy of the flux of Ag, while it's dilute and in equilibrium with the perfect crystal. A strongly bound one soon fills its sites, and then gains less.", "easiest_direction_less_the_perfect_crystal_eV": {"r²SCAN": -2.12, "PBEsol": -2.44, "RPBE": -2.01}, "agreement": "The methods agree on the sign. In r²SCAN, PBEsol and RPBE that flux has a lower activation energy along the boundary. They span 0.43 eV, or 18% of the largest."}, "log10_rates": {"about": "The common logarithm of (kT/h) exp(−E/kT), per second, with that activation energy as E. The prefactor is assumed, and entropies and correlation are left out, so it may be off by a few powers of ten.", "at_100_C": {"easiest direction": {"r²SCAN": -15.2, "PBEsol": -15.5, "RPBE": -12.8, "spread": 2.7}, "perfect crystal": {"r²SCAN": -33.7, "PBEsol": -38.7, "RPBE": -30.3, "spread": 8.4}}, "at_400_C": {"easiest direction": {"r²SCAN": -2.4, "PBEsol": -2.6, "RPBE": -1.1, "spread": 1.5}, "perfect crystal": {"r²SCAN": -12.7, "PBEsol": -15.5, "RPBE": -10.8, "spread": 4.7}}}}, "structures": {"of": "Ag as an interstitial, or on a site beside an interstitial Rh atom, at the boundary, relaxed in r²SCAN", "cell_A": [[7.6012, 6.0093, 0.0], [-7.6012, 6.0093, 0.0], [0.0, 0.0, 23.541]], "boundary_at_z_A": 11.77, "symbols": "Rh Rh Rh Rh Rh Rh Rh Rh Rh Rh Rh Rh Rh Rh Rh Rh Rh Rh Rh Rh Rh Rh Rh Rh Rh Rh Rh Rh Rh Rh Rh Rh Rh Rh Rh Rh Rh Rh Rh Rh Rh Rh Rh Rh Rh Rh Rh Rh Rh Rh Rh Rh Rh Rh Rh Rh Rh Rh Rh Rh Rh Rh Rh Rh Rh Rh Rh Rh Rh Rh Rh Rh Rh Rh Rh Rh Rh Rh Rh Rh Rh Rh Rh Rh Rh Rh Rh Rh Rh Rh Rh Rh Rh Rh Rh Rh Rh Rh Rh Rh Rh Rh Rh Rh Rh Rh Rh Rh Rh Rh Rh Rh Rh Rh Rh Rh Rh Rh Rh Rh Rh Rh Rh Rh Rh Rh Rh Rh Rh Rh Rh Rh Rh Rh Rh Rh Rh Rh Rh Rh Rh Rh Rh Rh Rh Rh Rh Rh Rh Rh Rh Rh Ag", "lowest_form_A": [[-1.9, 8.8, 0.58], [-3.8, 6.89, 0.99], [-1.9, 11.11, 1.77], [-1.9, 8.11, 21.77], [-3.8, 9.9, 22.55], [-1.9, 11.8, 22.96], [1.9, 2.79, 0.58], [0.0, 0.88, 0.99], [1.9, 5.11, 1.77], [1.9, 2.1, 21.77], [0.0, 3.89, 22.55], [1.9, 5.79, 22.96], [1.9, 8.8, 0.58], [0.0, 6.89, 0.99], [1.9, 11.11, 1.77], [1.9, 8.11, 21.77], [0.0, 9.9, 22.55], [1.9, 11.8, 22.96], [5.7, 8.8, 0.58], [3.8, 6.89, 0.99], [5.7, 11.11, 1.77], [5.7, 8.11, 21.77], [3.8, 9.9, 22.55], [5.7, 11.8, 22.96], [-3.8, 9.3, 2.26], [-1.9, 7.5, 2.84], [-3.8, 11.7, 3.46], [-1.9, 9.88, 4.09], [-3.81, 8.09, 4.67], [-1.92, 6.3, 5.24], [-3.8, 10.5, 5.84], [-1.89, 8.67, 6.47], [-3.82, 6.89, 7.09], [-1.87, 11.09, 7.59], [-3.78, 9.28, 8.15], [-3.78, 11.74, 9.34], [-4.36, 9.61, 10.54], [-3.76, 7.51, 11.75], [-1.84, 5.97, 11.18], [-1.93, 9.36, 12.36], [-3.81, 11.16, 12.87], [-1.88, 6.95, 13.51], [-3.76, 8.76, 14.14], [-1.89, 10.54, 14.69], [-3.79, 6.34, 15.29], [-1.87, 8.14, 15.9], [-3.8, 9.94, 16.51], [-1.91, 11.73, 17.08], [-3.79, 7.52, 17.68], [-1.9, 9.33, 18.3], [-3.8, 11.13, 18.89], [-1.9, 6.9, 19.45], [-3.8, 8.71, 20.07], [-1.9, 10.52, 20.7], [-3.8, 6.31, 21.28], [0.0, 3.29, 2.26], [1.9, 1.49, 2.84], [-0.01, 5.69, 3.47], [1.9, 3.88, 4.09], [0.01, 2.08, 4.67], [1.91, 0.28, 5.25], [-0.01, 4.49, 5.84], [1.9, 2.67, 6.49], [0.01, 0.88, 7.09], [1.89, 5.06, 7.62], [-0.03, 3.26, 8.15], [1.9, 1.6, 9.07], [-0.05, 5.71, 9.34], [0.57, 3.59, 10.52], [-0.05, 1.51, 11.76], [1.9, -0.06, 11.2], [1.89, 3.27, 12.57], [-0.01, 5.13, 12.83], [1.9, 0.9, 13.57], [-0.05, 2.75, 14.13], [1.9, 4.56, 14.74], [-0.01, 0.33, 15.29], [1.9, 2.13, 15.92], [-0.01, 3.93, 16.51], [1.9, 5.72, 17.09], [-0.01, 1.52, 17.68], [1.9, 3.32, 18.31], [0.0, 5.12, 18.89], [1.9, 0.89, 19.45], [-0.0, 2.7, 20.08], [1.9, 4.51, 20.7], [0.0, 0.3, 21.28], [0.0, 9.31, 2.24], [1.9, 7.5, 2.84], [0.0, 11.7, 3.47], [1.9, 9.88, 4.09], [-0.01, 8.1, 4.65], [1.89, 6.3, 5.24], [0.01, 10.5, 5.86], [1.89, 8.68, 6.46], [-0.02, 6.89, 7.04], [1.89, 11.12, 7.67], [0.0, 9.26, 8.25], [1.89, 7.41, 8.86], [-0.01, 11.67, 9.48], [-1.84, 9.82, 9.92], [-3.81, 5.66, 9.47], [1.93, 5.84, 11.1], [1.99, 9.33, 12.35], [-0.0, 11.12, 12.84], [1.91, 6.94, 13.44], [0.01, 8.74, 14.04], [1.9, 10.53, 14.68], [0.01, 6.34, 15.27], [1.89, 8.12, 15.86], [0.01, 9.93, 16.48], [1.9, 11.73, 17.06], [0.01, 7.52, 17.68], [1.9, 9.33, 18.29], [-0.0, 11.12, 18.87], [1.9, 6.91, 19.46], [0.0, 8.71, 20.07], [1.9, 10.52, 20.7], [-0.0, 6.31, 21.29], [3.8, 9.31, 2.24], [5.7, 7.5, 2.84], [3.8, 11.69, 3.47], [5.69, 9.89, 4.09], [3.8, 8.1, 4.64], [5.7, 6.3, 5.24], [3.78, 10.49, 5.86], [5.68, 8.67, 6.46], [3.8, 6.88, 7.02], [5.66, 11.09, 7.6], [3.79, 9.24, 8.23], [5.73, 7.43, 8.9], [1.92, 9.79, 9.93], [5.62, 9.79, 9.93], [3.77, 8.01, 10.78], [5.58, 6.05, 11.19], [5.65, 9.28, 12.35], [3.81, 11.13, 12.88], [5.68, 6.94, 13.54], [3.8, 8.72, 14.08], [5.7, 10.55, 14.68], [3.79, 6.33, 15.29], [5.68, 8.14, 15.92], [3.8, 9.94, 16.48], [5.71, 11.73, 17.07], [3.79, 7.52, 17.68], [5.7, 9.33, 18.3], [3.8, 11.12, 18.87], [5.7, 6.91, 19.45], [3.8, 8.71, 20.07], [5.7, 10.52, 20.7], [3.8, 6.31, 21.29], [-1.95, 7.43, 8.91], [0.05, 7.95, 11.06]], "top_of_the_easiest_route_A": [[-1.9, 8.8, 0.58], [-3.8, 6.89, 0.99], [-1.9, 11.11, 1.77], [-1.9, 8.11, 21.77], [-3.8, 9.9, 22.55], [-1.9, 11.8, 22.96], [1.9, 2.79, 0.58], [0.0, 0.88, 0.99], [1.9, 5.11, 1.77], [1.9, 2.1, 21.77], [0.0, 3.89, 22.55], [1.9, 5.79, 22.96], [1.9, 8.8, 0.58], [0.0, 6.89, 0.99], [1.9, 11.11, 1.77], [1.9, 8.11, 21.77], [0.0, 9.9, 22.55], [1.9, 11.8, 22.96], [5.7, 8.8, 0.58], [3.8, 6.89, 0.99], [5.7, 11.11, 1.77], [5.7, 8.11, 21.77], [3.8, 9.9, 22.55], [5.7, 11.8, 22.96], [-3.8, 9.31, 2.24], [-1.9, 7.5, 2.84], [-3.8, 11.7, 3.47], [-1.9, 9.88, 4.08], [-3.8, 8.09, 4.62], [-1.9, 6.29, 5.24], [-3.8, 10.49, 5.86], [-1.94, 8.67, 6.44], [-3.81, 6.88, 6.99], [-1.93, 11.09, 7.65], [-3.83, 9.25, 8.26], [-1.9, 7.44, 8.85], [-3.81, 11.62, 9.51], [-1.91, 9.78, 9.93], [-3.82, 8.08, 10.77], [-1.94, 6.11, 11.14], [-1.9, 9.26, 12.34], [-3.77, 11.1, 12.82], [-1.87, 6.95, 13.53], [-3.78, 8.73, 14.06], [-1.91, 10.55, 14.66], [-3.79, 6.36, 15.31], [-1.9, 8.15, 15.91], [-3.8, 9.94, 16.48], [-1.89, 11.74, 17.07], [-3.8, 7.54, 17.7], [-1.9, 9.34, 18.3], [-3.8, 11.13, 18.87], [-1.9, 6.91, 19.46], [-3.8, 8.72, 20.08], [-1.9, 10.52, 20.7], [-3.8, 6.31, 21.29], [-0.0, 3.29, 2.25], [1.89, 1.49, 2.84], [0.0, 5.68, 3.47], [1.9, 3.88, 4.08], [-0.02, 2.08, 4.67], [1.88, 0.28, 5.23], [0.0, 4.48, 5.84], [1.92, 2.65, 6.44], [-0.03, 0.86, 7.05], [1.91, 5.08, 7.62], [0.03, 3.24, 8.13], [1.83, 1.44, 8.91], [0.02, 5.73, 9.38], [1.82, 3.78, 9.95], [-1.28, 3.75, 10.14], [2.0, 0.02, 11.17], [1.95, 3.29, 12.36], [-0.05, 5.1, 12.8], [1.91, 0.95, 13.52], [0.04, 2.73, 14.08], [1.91, 4.51, 14.68], [0.0, 0.34, 15.28], [1.92, 2.14, 15.91], [0.01, 3.93, 16.49], [1.9, 5.73, 17.05], [0.01, 1.52, 17.68], [1.9, 3.33, 18.3], [0.0, 5.12, 18.88], [1.9, 0.9, 19.45], [0.0, 2.71, 20.07], [1.9, 4.51, 20.7], [0.0, 0.3, 21.29], [0.0, 9.3, 2.25], [1.9, 7.5, 2.84], [-0.01, 11.69, 3.47], [1.89, 9.88, 4.1], [0.01, 8.09, 4.66], [1.91, 6.29, 5.25], [-0.02, 10.49, 5.85], [1.91, 8.67, 6.49], [0.0, 6.88, 7.03], [1.88, 11.09, 7.61], [-0.04, 9.24, 8.18], [1.94, 7.44, 8.95], [-0.02, 11.67, 9.44], [1.64, 9.81, 9.92], [-0.03, 8.03, 10.82], [1.77, 5.98, 11.17], [1.86, 9.39, 12.35], [-0.0, 11.18, 12.86], [0.07, 1.8, 11.22], [-0.04, 8.81, 14.09], [1.9, 10.56, 14.69], [-0.03, 6.34, 15.3], [1.9, 8.16, 15.94], [-0.0, 9.95, 16.49], [1.91, 11.75, 17.07], [-0.0, 7.53, 17.68], [1.9, 9.34, 18.3], [-0.0, 11.13, 18.87], [1.9, 6.91, 19.44], [0.0, 8.72, 20.07], [1.9, 10.52, 20.69], [0.0, 6.31, 21.29], [3.8, 9.3, 2.26], [5.7, 7.5, 2.84], [3.8, 11.69, 3.47], [5.7, 9.88, 4.1], [3.8, 8.08, 4.68], [5.69, 6.29, 5.25], [3.8, 10.48, 5.86], [5.67, 8.67, 6.5], [3.8, 6.88, 7.11], [5.7, 11.05, 7.66], [3.78, 9.29, 8.27], [5.67, 7.48, 9.0], [3.78, 11.84, 9.32], [3.95, 9.86, 10.81], [3.81, 7.48, 11.52], [5.78, 5.96, 11.19], [5.74, 9.26, 12.47], [3.82, 11.26, 12.93], [5.68, 6.93, 13.53], [3.8, 8.79, 14.09], [5.72, 10.56, 14.71], [3.83, 6.34, 15.3], [5.7, 8.15, 15.89], [3.8, 9.94, 16.5], [5.7, 11.73, 17.08], [3.8, 7.53, 17.67], [5.7, 9.33, 18.3], [3.8, 11.13, 18.88], [5.7, 6.91, 19.44], [3.8, 8.71, 20.07], [5.7, 10.52, 20.7], [3.8, 6.31, 21.28], [1.86, 6.98, 13.51]]}, "notes_on_the_results": {"doubts": ["For Ag as an interstitial, or on a site beside an interstitial Rh atom, at the boundary: its highest hop along [001] moves 7 atoms at once, by 9.3 Å in all, in a cell only 9.7 Å wide, so its barrier may depend on that width.", "For Ag as an interstitial, or on a site beside an interstitial Rh atom, at the boundary: its highest hop along [1-30] moves 4 atoms at once, by 7.6 Å in all, in a cell only 9.7 Å wide, so its barrier may depend on that width."]}, "run_times": ["search for forms and paths on the learned potential PET-MAD, 23 runs (107 to 153 atoms): 3 to 3,714 s each on 8 vCPUs (AMD EPYC, Intel Xeon).", "search for forms and paths on the learned potential PET-MAD, 2 runs (151 to 153 atoms): 1,595 to 2,679 s each on 16 vCPUs (Intel Xeon).", "force constants on the learned potential PET-MAD, from which DFT's optimiser starts, 19 runs (151 to 153 atoms): 45 to 248 s each on 8 vCPUs (AMD EPYC, Intel Xeon).", "r²SCAN relaxations of forms, paths and saddles in the DFT code, 24 runs (151 to 153 atoms): 14 to 162 s each on one H100.", "r²SCAN single point, with a search for lower electronic states, in the DFT code, 30 runs (107 to 153 atoms): 34 to 60 s each on one H100.", "PBEsol stresses of the perfect crystal, for its lattice, in the DFT code (1 atoms): 6 s on 16 vCPUs (AMD EPYC).", "PBEsol single point, with a search for lower electronic states, in the DFT code, 9 runs (151 to 153 atoms): 24 to 27 s each on one H100.", "RPBE stresses of the perfect crystal, for its lattice, in the DFT code (1 atoms): 5 s on 16 vCPUs (AMD EPYC).", "RPBE single point, with a search for lower electronic states, in the DFT code, 9 runs (151 to 153 atoms): 26 to 32 s each on one H100.", "r²SCAN single point, with a search for lower electronic states, in the DFT code, 2 runs (108 to 152 atoms): 39 to 40 s each on one H200.", "PBEsol single point, with a search for lower electronic states, in the DFT code (152 atoms): 24 s on one H200.", "RPBE single point, with a search for lower electronic states, in the DFT code (152 atoms): 23 s on one H200.", "r²SCAN relaxations of forms, paths and saddles in the DFT code, 6 runs (107 to 108 atoms): 252 to 604 s each on 8 vCPUs (AMD EPYC 9755, Intel Xeon 6975P-C).", "PBEsol single point, with a search for lower electronic states, in the DFT code, 4 runs (107 to 108 atoms): 139 to 409 s each on 8 vCPUs (AMD EPYC, AMD EPYC 9755).", "RPBE single point, with a search for lower electronic states, in the DFT code, 4 runs (107 to 108 atoms): 259 to 408 s each on 8 vCPUs (AMD EPYC, AMD EPYC 9755, Intel Xeon 6975P-C)."]}